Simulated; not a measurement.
{"series": "Adsorption of compounds of Al on hydroxylated hexagonal La₂O₃(0001), with 10.0 OH per nm², beyond DFT", "what_changes": "the ligands", "about": "These values are gathered from the members' own records, and the series may have further members that aren't given here. A pair of members is compared in the methods that have both. The methods disagree on it if two put it in opposite orders, each by more than any stated margin, and it's otherwise too close to tell if one is within that margin. Signs are counted likewise. A percentage is null where the mean size is within the margin. Agreement between methods doesn't show that they're right.", "quantities": [{"quantity": "adsorption energy, in eV", "methods_and_checks": ["Plane-wave PAW DFT, with one adsorbate in a periodic slab's cell. A learned potential proposed the poses, r²SCAN+rVV10 relaxed the best, and the other functionals took its lowest structure, which they relaxed again on metals and left as it was elsewhere, so another form may be lower in them. Each value is for the lowest structure found in which the adsorbate stays whole, counted from the clean slab and the free adsorbate, and is negative for binding. A member that reacted in every start, or in effect in its lowest structure, is missing. Reactions weren't searched for and no barrier was calculated, so a member with no remark on a lower product may be only metastable too. Members can also differ in their cell, as each one's coverage shows, and unlike surfaces in their slab's thickness and in how fully they're ended. The methods beyond DFT are single points on r²SCAN+rVV10's structures. The RPA takes the whole slab and PBEsol's orbitals, and rSE adds renormalised single excitations. A CCSD(T)-corrected value is RPA+rSE's on the slab, or failing that r²SCAN+rVV10's, plus CCSD(T)'s difference from it on a capped cluster."], "members": [{"member": "AlCl3", "note": "0.8 per nm²; Cl bonded to the surface's La at 3.01 Å, hydrogen-bonded, with 2 Al–Cl bonds much stretched, with 2 La–O bonds of the slab opened; counted from a metastable form of the clean slab; counted from the monomer, though its vapour can be largely dimers; in r²SCAN+rVV10 its class is unchecked against measurements; its own record has a doubt; in RPA+rSE its class is unchecked against measurements", "RPA+rSE": -3.91, "RPA": -3.65, "r²SCAN+rVV10": -4.06, "rev-vdW-DF2": -3.6, "RPBE-D3": -3.34, "HSE06-D3": -4.31, "ωB97M-V": -4.16}, {"member": "AlMe2Cl", "note": "0.8 per nm²; Al bonded to the surface's O at 1.80 Å, hydrogen-bonded; counted from a metastable form of the clean slab; counted from the monomer, though its vapour can be largely dimers; in r²SCAN+rVV10 its class is unchecked against measurements; in RPA+rSE its class is unchecked against measurements", "RPA+rSE": -2.65, "RPA": -2.57, "r²SCAN+rVV10": -2.82, "rev-vdW-DF2": -2.51, "RPBE-D3": -2.5, "HSE06-D3": -3.02, "ωB97M-V": -2.8}, {"member": "AlMe3", "note": "0.8 per nm²; Al bonded to the surface's O at 1.80 Å, with 3 La–O bonds of the slab opened; counted from a metastable form of the clean slab; counted from the monomer, though its vapour can be largely dimers; in r²SCAN+rVV10 its class is unchecked against measurements; in RPA+rSE its class is unchecked against measurements", "RPA+rSE": -2.27, "RPA": -1.99, "r²SCAN+rVV10": -2.33, "rev-vdW-DF2": -1.9, "RPBE-D3": -1.8, "HSE06-D3": -2.41, "ωB97M-V": -2.38}], "agreement": {"margin": 0.05, "all methods": {"on_each_member's_sign": {"agree": 3, "disagree": 0}, "on_each_pair's_order": {"agree": 3, "disagree": 0}}, "RPA against RPA+rSE": {"on_each_member's_sign": {"agree": 3, "disagree": 0}, "on_each_pair's_order": {"agree": 3, "disagree": 0}, "mean_difference": 0.207, "mean_absolute_difference_as_percent_of_the_mean_size": 7.0, "mean_absolute_difference_in_changes_between_members_as_percent_of_their_mean_size": 12.2}, "r²SCAN+rVV10 against RPA+rSE": {"on_each_member's_sign": {"agree": 3, "disagree": 0}, "on_each_pair's_order": {"agree": 3, "disagree": 0}, "mean_difference": -0.127, "mean_absolute_difference_as_percent_of_the_mean_size": 4.3, "mean_absolute_difference_in_changes_between_members_as_percent_of_their_mean_size": 6.7}, "rev-vdW-DF2 against RPA+rSE": {"on_each_member's_sign": {"agree": 3, "disagree": 0}, "on_each_pair's_order": {"agree": 3, "disagree": 0}, "mean_difference": 0.273, "mean_absolute_difference_as_percent_of_the_mean_size": 9.3, "mean_absolute_difference_in_changes_between_members_as_percent_of_their_mean_size": 14.0}, "RPBE-D3 against RPA+rSE": {"on_each_member's_sign": {"agree": 3, "disagree": 0}, "on_each_pair's_order": {"agree": 3, "disagree": 0}, "mean_difference": 0.397, "mean_absolute_difference_as_percent_of_the_mean_size": 13.5, "mean_absolute_difference_in_changes_between_members_as_percent_of_their_mean_size": 25.6}, "HSE06-D3 against RPA+rSE": {"on_each_member's_sign": {"agree": 3, "disagree": 0}, "on_each_pair's_order": {"agree": 3, "disagree": 0}, "mean_difference": -0.303, "mean_absolute_difference_as_percent_of_the_mean_size": 10.3, "mean_absolute_difference_in_changes_between_members_as_percent_of_their_mean_size": 15.9}, "ωB97M-V against RPA+rSE": {"on_each_member's_sign": {"agree": 3, "disagree": 0}, "on_each_pair's_order": {"agree": 3, "disagree": 0}, "mean_difference": -0.17, "mean_absolute_difference_as_percent_of_the_mean_size": 5.8, "mean_absolute_difference_in_changes_between_members_as_percent_of_their_mean_size": 8.5}}}]}